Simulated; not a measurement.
{"series": "Ordered monolayers: R = dodecyl; Si(100)-(2×1), with one H on each dimer atom; 3.38 molecules per nm²", "what_changes": "the head", "about": "These values are gathered from the members' own records, and the series may have further members that aren't given here. A pair of members is compared in the methods that have both. The methods disagree on it if two put it in opposite orders, each by more than any stated margin, and it's otherwise too close to tell if one is within that margin. Signs are counted likewise. A percentage is null where the mean size is within the margin. Agreement between methods doesn't show that they're right.", "quantities": [{"quantity": "the energy of the equation, per molecule, in eV", "methods_and_checks": ["Plane-wave PAW DFT in VASP 6.6.1, at 0 K with no vibrations. rev-vdW-DF2 relaxed the structures, and r²SCAN+rVV10, optB88-vdW and BEEF-vdW are single points on those. These calculations missed our marks against measured monolayers, as their changes of work function are off by 69 to 87%, mostly too negative, and their energies are unchecked. A second, harder search of 55 random layers found a packing over 0.1 eV lower for 3 of them, by up to 0.3 eV (16%). It moved their changes of work function, which depend strongly on the packing, by about 0.14 eV (12%) on average, and by up to 1.6 eV."], "members": [{"member": "Si–H* + R–CH=CH₂ → Si–CH₂CH₂R*", "rev-vdW-DF2": -2.39, "r²SCAN+rVV10": -2.49, "optB88-vdW": -2.81, "BEEF-vdW": -1.77}, {"member": "Si–H* + R–C≡CH → Si–CH=CHR*", "rev-vdW-DF2": -2.96, "r²SCAN+rVV10": -3.06, "optB88-vdW": -3.37, "BEEF-vdW": -2.44}], "agreement": {"margin": 0.1, "all methods": {"on_each_member's_sign": {"agree": 2, "disagree": 0}, "on_each_pair's_order": {"agree": 1, "disagree": 0}}, "r²SCAN+rVV10 against rev-vdW-DF2": {"on_each_member's_sign": {"agree": 2, "disagree": 0}, "on_each_pair's_order": {"agree": 1, "disagree": 0}, "mean_difference": -0.1, "mean_absolute_difference_as_percent_of_the_mean_size": 3.7, "mean_absolute_difference_in_changes_between_members_as_percent_of_their_mean_size": 0.0}, "optB88-vdW against rev-vdW-DF2": {"on_each_member's_sign": {"agree": 2, "disagree": 0}, "on_each_pair's_order": {"agree": 1, "disagree": 0}, "mean_difference": -0.415, "mean_absolute_difference_as_percent_of_the_mean_size": 15.5, "mean_absolute_difference_in_changes_between_members_as_percent_of_their_mean_size": 1.8}, "BEEF-vdW against rev-vdW-DF2": {"on_each_member's_sign": {"agree": 2, "disagree": 0}, "on_each_pair's_order": {"agree": 1, "disagree": 0}, "mean_difference": 0.57, "mean_absolute_difference_as_percent_of_the_mean_size": 21.3, "mean_absolute_difference_in_changes_between_members_as_percent_of_their_mean_size": 17.5}}}, {"quantity": "the change of work function, in eV", "methods_and_checks": ["Plane-wave PAW DFT in VASP 6.6.1, at 0 K with no vibrations. rev-vdW-DF2 relaxed the structures, and r²SCAN+rVV10, optB88-vdW and BEEF-vdW are single points on those. These calculations missed our marks against measured monolayers, as their changes of work function are off by 69 to 87%, mostly too negative, and their energies are unchecked. A second, harder search of 55 random layers found a packing over 0.1 eV lower for 3 of them, by up to 0.3 eV (16%). It moved their changes of work function, which depend strongly on the packing, by about 0.14 eV (12%) on average, and by up to 1.6 eV."], "members": [{"member": "Si–H* + R–CH=CH₂ → Si–CH₂CH₂R*", "rev-vdW-DF2": -0.71, "r²SCAN+rVV10": -0.71, "optB88-vdW": -0.71, "BEEF-vdW": -0.72}, {"member": "Si–H* + R–C≡CH → Si–CH=CHR*", "rev-vdW-DF2": -0.86, "r²SCAN+rVV10": -0.87, "optB88-vdW": -0.85, "BEEF-vdW": -0.86}], "agreement": {"margin": 0.3, "all methods": {"on_each_member's_sign": {"agree": 2, "disagree": 0}, "on_each_pair's_order": {"agree": 0, "disagree": 0, "too_close_to_tell": 1}}, "r²SCAN+rVV10 against rev-vdW-DF2": {"on_each_member's_sign": {"agree": 2, "disagree": 0}, "on_each_pair's_order": {"agree": 0, "disagree": 0, "too_close_to_tell": 1}, "mean_difference": -0.005, "mean_absolute_difference_as_percent_of_the_mean_size": 0.6, "mean_absolute_difference_in_changes_between_members_as_percent_of_their_mean_size": null}, "optB88-vdW against rev-vdW-DF2": {"on_each_member's_sign": {"agree": 2, "disagree": 0}, "on_each_pair's_order": {"agree": 0, "disagree": 0, "too_close_to_tell": 1}, "mean_difference": 0.005, "mean_absolute_difference_as_percent_of_the_mean_size": 0.6, "mean_absolute_difference_in_changes_between_members_as_percent_of_their_mean_size": null}, "BEEF-vdW against rev-vdW-DF2": {"on_each_member's_sign": {"agree": 2, "disagree": 0}, "on_each_pair's_order": {"agree": 0, "disagree": 0, "too_close_to_tell": 1}, "mean_difference": -0.005, "mean_absolute_difference_as_percent_of_the_mean_size": 0.6, "mean_absolute_difference_in_changes_between_members_as_percent_of_their_mean_size": null}}}]}